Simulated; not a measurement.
{"formula": "LaGa5", "space_group": "I4/mmm", "property": "plasma frequency and Fermi velocity", "method": {"name": "r²SCAN", "program": "The DFT code and BoltzTraP2 26.3.1", "known_error": "In our tests on 28 metals, its plasma frequencies missed the measured ones by 13% in the median and were mostly too high, most of all in the magnets Fe and FeSn, at 1.7 and 2.6 times the measured."}, "notes": ["BoltzTraP2 interpolated the bands from 3553 irreducible k-points. The sums over the Fermi surface are at 300 K, without spin–orbit coupling. The plasma frequency is Drude's, unscreened. All electrons are taken to have one mean free path λ, which isn't calculated. Correlations that make electrons heavier are left out."], "structure": {"cell": {"a": 4.355, "c": 25.803}, "sites": [["La", "4e", 0, 0, 0.147], ["Ga", "4d", 0, 0.5, 0.25], ["Ga", "4e", 0, 0, 0.3044], ["Ga", "4e", 0, 0, 0.4001], ["Ga", "8g", 0, 0.5, 0.0473]], "relaxed_in": "r²SCAN", "starting_structure": "a guess, made by putting other elements into another crystal's structure, and relaxing or resizing it with learned potentials"}, "values": {"plasma_frequency_eV": 3.85, "rms_fermi_velocity_1e5_m_per_s": 7.18, "resistivity_times_mean_free_path_1e-16_ohm_m2": 25.6, "lowest_plasma_frequency_eV": 2.03, "highest_plasma_frequency_eV": 4.49, "resistivity_times_mean_free_path_along_best_axis_1e-16_ohm_m2": 19.1, "resistivity_times_mean_free_path_along_worst_axis_1e-16_ohm_m2": 77.8}, "ground_state": {"method": "r²SCAN", "program": "dft", "energy_above_hull_meV_per_atom": 11, "magnetic_order": "none"}, "notes_on_the_results": {"notes": ["The plasma frequency is 4.49 eV in the ab plane and 2.03 along c, with a root mean square of 3.85. On their own k-mesh, these sums have 0.22 states per eV and atom at the Fermi level.", "The resistivity times λ is 19.1 × 10⁻¹⁶ Ω m² in the ab plane and 77.8 along c, with a harmonic mean of 25.6."]}, "run_times": {"this_property": ["r²SCAN single point with band energies (12 atoms, 243 k-points, bands at 40 k-points): 18 s on 4 vCPUs (AMD EPYC).", "r²SCAN single point with band energies, 11 runs (12 atoms, 243 k-points): from 12 s (bands at 108 k-points) to 64 s (bands at 1,776 k-points) on 16 vCPUs (AMD EPYC), summing to 5.7 min.", "BoltzTraP2, band interpolation and Boltzmann transport, 5 runs (12 atoms): from 4 s (7 bands, 40 irreducible k-points) to 21 s (7 bands, 1,380 irreducible k-points) on 4 vCPUs (AMD EPYC), summing to 47 s.", "BoltzTraP2, band interpolation and Boltzmann transport (12 atoms, 7 bands, 3,553 irreducible k-points): 60 s on 32 vCPUs (AMD EPYC).", "Together these used 2.1 vCPU-hours."]}}